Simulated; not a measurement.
{"title": "O dissolved in Ta₄N₅, between its sites and at its vacancies", "series": ["Light impurities in Ta₄N₅, at N vacancies", "Light impurities in Ta₄N₅, at Ta vacancies", "Light impurities in Ta₄N₅, between the sites", "O in conducting nitrides, at vacancies", "O in conducting nitrides, between the sites"], "method": "Plane-wave PAW DFT in VASP 6.6.1, in a neutral periodic cell of the ideal crystal, of fixed size, with no spin–orbit coupling. The supercells have no spin, though PBEsol tested the guest's main structures for a moment. The learned potentials PET-MAD-S 1.6 and PET-OMat-S 1.0 proposed structures and shaped the optimiser's steps, and give none of the values. r²SCAN relaxed them with quicker settings: a coarse 2×2×2 k-mesh, a smearing of 0.2 eV, a cutoff of 400 eV, and softer PAW datasets, some with fewer semicore shells. Those also gave the guest's force constants, by central differences with the host held still. Its final energies are single points at 500 eV, with the recommended or harder datasets, on a 5×5×5 mesh in the coarse mesh's density (Harris's energy), extrapolated from a smearing of 0.1 eV to none. For those each structure was given any symmetry that it had within 0.1 Å, and stretched to those datasets' lattice, which was relaxed at 800 eV. r²SCAN+rVV10, PBEsol and RPBE gave single points at those structures on the coarse mesh, stretched to each one's own lattice (for r²SCAN+rVV10 only to first order, by the pressure), and take r²SCAN's correction for the mesh and its force constants. Each relaxed its own gases and elements.", "search": "Each potential relaxed the guest from starts all over the crystal and within 2.8 Å of each vacancy, and shook the lowest forms. Forms with a neighbour of another element in the vacancy, and the guest at that neighbour's site, were also sought. r²SCAN screened the unlike low ones by single points, and relaxed the likeliest. A lower form can be missed, and the guest meets no other defect or guest. Twenty random cases were searched again, harder and from another seed but with the same potentials. They gave no lower interstitial, and one trap that was 0.04 eV lower. ", "definitions": "A solution energy is that of putting one guest atom in the crystal, in the lowest form found, and is positive where that costs energy. It's static unless it has the zero-point energies, of the guest and the gas alone. At a vacancy the guest may take the empty site or lie beside it, and the removed atom joins its own pure element (N₂ gas; body-centred cubic Ta), so those energies are lower in a crystal that is poor in that element, and the sites are not for one equilibrium. A binding energy is that gained when an interstitial guest meets a vacancy that is already there. A solubility is the guests per host atom in equilibrium with 1 bar of each named gas, for an ideal gas and guests that don't meet. Above about −2 it only says how far the guest's activity must fall for the solution to be dilute, and any compound that the guest forms with the host would cap it. Values at a temperature count the guest's own harmonic vibrations and its equivalent places, but not the host's vibrations, expansion, melting or changes of phase, which can be worth a decade or two. A relaxation volume is the defect's swelling of the crystal at a fixed shape: the rise in the cell's pressure times its volume, over the bulk modulus for an even scaling of the perfect crystal. A free crystal's can differ much where the crystal is anisotropic or its atoms shift under pressure, and a small one even in sign. The strain energy is roughly what the even swelling would release, and hasn't been taken off.", "known_errors": "We found no sound measurement for this sort of guest and host, so these values are unchecked. In tests, a still finer mesh moved solution and binding energies by up to 0.07 eV (6%) in eight cases, harder datasets at 600 eV by up to 0.04 eV (1%) in six, and a self-consistent density moved five solution energies by up to 0.03 eV (1%). Seventeen metals' vacancies were within 3% of a second program's. The fine mesh's own correction can be 0.6 eV (20 to 60%), so the other methods, which borrow it, aren't wholly independent. The cell's size wasn't tested. Relaxation volumes come from the coarse mesh, and were up to 12% off for five interstitials, and probably about 20% for copper's vacancy, though one doubtful test gave 50%.", "host": {"name": "Ta₄N₅", "structure": "rock salt with ordered vacancies on a fifth of the metal sites", "space_group": "I4/m (87)", "r²SCAN lattice constants, Å": [6.871, 6.871, 4.273], "r²SCAN bulk modulus, under a uniform stretch with no relaxation, GPa": 336, "supercell": "135 sites, about 13 Å or more from their images", "formation energy, eV per atom": {"r²SCAN": -1.24, "r²SCAN+rVV10": -1.31, "PBEsol": -1.26, "RPBE": -0.89}, "r²SCAN mean Bader charges, e": {"Ta": 2.13, "N": -1.7}}, "forms": {"as an interstitial": {"solution energy, eV": {"from O₂ gas": {"static": {"r²SCAN": 0.57, "r²SCAN+rVV10": 0.48, "PBEsol": 1.08, "RPBE": 1.27}, "with zero-point energies": {"r²SCAN": 0.64, "r²SCAN+rVV10": 0.55, "PBEsol": 1.15, "RPBE": 1.34}}, "from H₂O, leaving H₂": {"static": {"r²SCAN": 3.06, "r²SCAN+rVV10": 2.97, "PBEsol": 3.72, "RPBE": 3.64}, "with zero-point energies": {"r²SCAN": 2.87, "r²SCAN+rVV10": 2.78, "PBEsol": 3.53, "RPBE": 3.46}}}, "agreement": "r²SCAN, r²SCAN+rVV10, PBEsol and RPBE put the static solution energy from O₂ gas from 0.48 to 1.27 eV, a spread of 139% of r²SCAN's value.", "log₁₀ of the solubility in this form": {"under O₂": {"100 °C": {"r²SCAN": -13.3, "r²SCAN+rVV10": -12.1, "PBEsol": -20.2, "RPBE": -22.8}, "400 °C": {"r²SCAN": -9.7, "r²SCAN+rVV10": -9.0, "PBEsol": -13.4, "RPBE": -14.9}, "800 °C": {"r²SCAN": -7.9, "r²SCAN+rVV10": -7.5, "PBEsol": -10.3, "RPBE": -11.2}}, "under H₂O and H₂": {"100 °C": {"r²SCAN": -41.6, "r²SCAN+rVV10": -40.4, "PBEsol": -50.5, "RPBE": -49.5}, "400 °C": {"r²SCAN": -24.2, "r²SCAN+rVV10": -23.5, "PBEsol": -29.1, "RPBE": -28.6}, "800 °C": {"r²SCAN": -16.0, "r²SCAN+rVV10": -15.5, "PBEsol": -19.1, "RPBE": -18.7}}}, "r²SCAN's lowest form": {"form": "The guest lies 1.7 Å from the nearest site, which is one of N.", "guest's nearest atoms' distances, Å": {"Ta": [2.02, 2.03, 2.04], "N": [2.15, 2.17, 2.18, 2.53]}, "guest's Bader charge, e": -1.07, "guest's Bader volume, Å³": 9.0, "quanta of the guest's vibrations, meV": [65, 83, 84], "relaxation volume, Å³": 8.3, "strain energy of the fixed cell, eV": 0.05, "atoms around the guest (x y z from it, Å)": "Ta 0.20 -1.46 -1.38; Ta -0.99 1.11 -1.38; Ta -1.67 -0.89 0.76; N -1.50 1.28 0.86; N 1.01 0.51 -1.85; N 0.27 -1.99 0.83; N -1.93 -0.86 -1.39; N 0.85 0.44 2.87; N 1.49 2.57 0.69; N 2.99 -0.22 0.69; Ta 2.82 -0.27 -1.49; Ta 1.64 2.41 -1.48; Ta 0.17 -1.51 2.89; Ta -1.08 1.16 2.95; Ta -0.67 3.21 0.75; Ta 2.38 -2.31 0.78; N 2.19 -2.35 -1.37"}}, "at the N vacancy": {"site": "N has 2 kinds of site, and its lowest vacancy found is on the Wyckoff site 8h with or without the guest.", "lone vacancy's formation energy, eV": {"r²SCAN": 2.77, "r²SCAN+rVV10": 2.97, "PBEsol": 2.93, "RPBE": 2.14}, "solution energy, with the making of the vacancy, eV": {"from O₂ gas": {"static": {"r²SCAN": -1.46, "r²SCAN+rVV10": -1.41, "PBEsol": -1.18, "RPBE": -1.32}, "with zero-point energies": {"r²SCAN": -1.44, "r²SCAN+rVV10": -1.39, "PBEsol": -1.16, "RPBE": -1.3}}, "from H₂O, leaving H₂": {"static": {"r²SCAN": 1.02, "r²SCAN+rVV10": 1.08, "PBEsol": 1.45, "RPBE": 1.04}, "with zero-point energies": {"r²SCAN": 0.79, "r²SCAN+rVV10": 0.85, "PBEsol": 1.23, "RPBE": 0.82}}}, "binding energy, eV": {"static": {"r²SCAN": 4.81, "r²SCAN+rVV10": 4.86, "PBEsol": 5.19, "RPBE": 4.73}, "with zero-point energies": {"r²SCAN": 4.85, "r²SCAN+rVV10": 4.9, "PBEsol": 5.23, "RPBE": 4.78}}, "agreement": "r²SCAN, r²SCAN+rVV10, PBEsol and RPBE put the static binding energy from 4.73 to 5.19 eV, a spread of 10% of r²SCAN's value.", "log₁₀ of the vacancies per host atom that would trap half of the guests": {"100 °C": {"r²SCAN": -65.5, "r²SCAN+rVV10": -66.2, "PBEsol": -70.6, "RPBE": -64.5}, "400 °C": {"r²SCAN": -36.4, "r²SCAN+rVV10": -36.8, "PBEsol": -39.3, "RPBE": -35.9}, "800 °C": {"r²SCAN": -23.0, "r²SCAN+rVV10": -23.2, "PBEsol": -24.8, "RPBE": -22.6}}, "in r²SCAN": {"form": "The guest is on a site of N, 0.03 Å from its centre.", "guest's nearest atoms' distances, Å": {"Ta": [2.24, 2.27, 2.27, 2.28, 2.29], "N": [2.87]}, "guest's Bader charge, e": -1.4, "guest's Bader volume, Å³": 11.2, "quanta of the guest's vibrations, meV": [45, 50, 50], "relaxation volume, Å³": 1.9, "strain energy of the fixed cell, eV": 0.0, "atoms around the guest (x y z from it, Å)": "Ta -2.06 0.87 0.00; Ta 0.22 0.11 -2.25; Ta 0.22 0.11 2.25; Ta 0.68 2.17 0.00; Ta -0.61 -2.21 0.00; N -2.59 -1.24 0.00; N -0.64 -1.91 -2.10; N -1.88 0.69 -2.11; N -0.64 -1.91 2.10; N -1.88 0.69 2.11; N 2.14 -0.62 -2.14; N 2.14 -0.62 2.14; N -1.30 2.81 0.00; N 1.50 -2.76 0.00; N 0.83 2.18 -2.11; N 0.83 2.18 2.11; N 2.76 1.50 0.00"}}, "at the Ta vacancy": {"lone vacancy's formation energy, eV": {"r²SCAN": 1.9, "r²SCAN+rVV10": 2.14, "PBEsol": 3.01, "RPBE": 1.86}, "solution energy, with the making of the vacancy, eV": {"from O₂ gas": {"static": {"r²SCAN": 1.84, "r²SCAN+rVV10": 1.96, "PBEsol": 2.76, "RPBE": 2.22}, "with zero-point energies": {"r²SCAN": 1.87, "r²SCAN+rVV10": 1.99, "PBEsol": 2.8, "RPBE": 2.25}}, "from H₂O, leaving H₂": {"static": {"r²SCAN": 4.33, "r²SCAN+rVV10": 4.45, "PBEsol": 5.4, "RPBE": 4.58}, "with zero-point energies": {"r²SCAN": 4.11, "r²SCAN+rVV10": 4.22, "PBEsol": 5.18, "RPBE": 4.37}}}, "binding energy, eV": {"static": {"r²SCAN": 0.63, "r²SCAN+rVV10": 0.67, "PBEsol": 1.32, "RPBE": 0.91}, "with zero-point energies": {"r²SCAN": 0.66, "r²SCAN+rVV10": 0.7, "PBEsol": 1.36, "RPBE": 0.95}}, "agreement": "r²SCAN, r²SCAN+rVV10, PBEsol and RPBE put the static binding energy from 0.63 to 1.32 eV, a spread of 110% of r²SCAN's value.", "log₁₀ of the vacancies per host atom that would trap half of the guests": {"100 °C": {"r²SCAN": -9.2, "r²SCAN+rVV10": -9.7, "PBEsol": -18.6, "RPBE": -13.0}, "400 °C": {"r²SCAN": -5.3, "r²SCAN+rVV10": -5.6, "PBEsol": -10.5, "RPBE": -7.4}, "800 °C": {"r²SCAN": -3.5, "r²SCAN+rVV10": -3.7, "PBEsol": -6.8, "RPBE": -4.8}}, "in r²SCAN": {"form": "The guest is on a site of N, 0.31 Å from its centre. Site with no atom of its own within 0.7 Å: Ta (2.4 Å from the guest). An atom of N (2.6 Å from the guest) lies off the sites, or shares one.", "guest's nearest atoms' distances, Å": {"Ta": [2.03, 2.07, 2.14], "N": [2.56]}, "guest's Bader charge, e": -1.24, "guest's Bader volume, Å³": 12.5, "quanta of the guest's vibrations, meV": [37, 59, 68], "relaxation volume, Å³": 3.5, "strain energy of the fixed cell, eV": 0.01, "atoms around the guest (x y z from it, Å)": "Ta 0.66 1.92 0.00; Ta 1.77 -1.07 0.00; Ta -2.11 0.38 0.00; N -1.92 -1.69 0.00; N 2.59 1.04 0.00; N -1.43 2.47 0.00; N 0.44 1.89 2.17; N 0.44 1.89 -2.17; N 1.91 -0.88 2.16; N 1.91 -0.88 -2.16; N -2.29 0.37 -2.09; N -2.29 0.37 2.09; N 1.12 -3.03 0.00; N -0.82 -2.46 -2.31; N -0.82 -2.46 2.31"}}}, "run_times": ["a perfect crystal, relaxed in r²SCAN in VASP, 3 runs (1 to 9 atoms): 60 to 4,619 s each on 32 vCPUs (AMD EPYC).", "a perfect crystal, relaxed in PBEsol in VASP, 2 runs (1 to 9 atoms): 65 to 3,890 s each on 32 vCPUs (AMD EPYC, Intel Xeon).", "a perfect crystal, relaxed in RPBE in VASP, 2 runs (1 to 9 atoms): 53 to 4,510 s each on 32 vCPUs (AMD EPYC).", "a perfect crystal, relaxed in r²SCAN+rVV10 in VASP, 2 runs (1 to 9 atoms): 73 to 2,811 s each on 32 vCPUs (AMD EPYC).", "a reference gas, relaxed in r²SCAN in VASP, with its vibrations, 4 runs (2 to 3 atoms): 197 to 478 s each on 16 vCPUs (AMD EPYC).", "a reference gas, relaxed in PBEsol in VASP, with its vibrations, 4 runs (2 to 3 atoms): 131 to 297 s each on 16 vCPUs (AMD EPYC, Intel Xeon).", "a reference gas, relaxed in RPBE in VASP, with its vibrations, 4 runs (2 to 3 atoms): 90 to 297 s each on 16 vCPUs (AMD EPYC, Intel Xeon).", "a reference gas, relaxed in r²SCAN+rVV10 in VASP, with its vibrations, 4 runs (2 to 3 atoms): 550 to 1,448 s each on 16 vCPUs (AMD EPYC).", "single points in r²SCAN and r²SCAN+rVV10 in VASP, with Bader charges by critic2, and r²SCAN's levels on the fine mesh, 11 runs (134 to 136 atoms): 3,514 to 16,293 s each on 32 vCPUs (AMD EPYC, Intel Xeon).", "a PBEsol single point in VASP, on the coarse mesh, 11 runs (134 to 136 atoms): 951 to 1,358 s each on 16 vCPUs (AMD EPYC, Intel Xeon).", "a RPBE single point in VASP, on the coarse mesh, 11 runs (134 to 136 atoms): 845 to 1,502 s each on 16 vCPUs (AMD EPYC, Intel Xeon).", "a search for forms and paths with the learned potential PET-MAD-S 1.6, which only proposes structures (136 atoms): 3,423 s on 8 vCPUs (AMD EPYC).", "a search for forms and paths with the learned potential PET-OMat-S 1.0, which only proposes structures (136 atoms): 2,751 s on 8 vCPUs (AMD EPYC).", "the choice of the next runs, with any further paths from the learned potential PET-MAD-S 1.6, 9 runs: 2 to 7 s each on 4 vCPUs (AMD EPYC, Intel Xeon).", "a r²SCAN single point in VASP, to screen a proposed structure, 98 runs (134 to 136 atoms): 564 to 2,819 s each on 16 vCPUs (AMD EPYC, Intel Xeon).", "a r²SCAN relaxation in VASP, with the guest's force constants, 7 runs (135 to 136 atoms): 3,449 to 6,156 s each on 32 vCPUs (AMD EPYC, Intel Xeon).", "a r²SCAN search for a saddle in VASP, with the guest's force constants and a descent to its ends, 6 runs (136 atoms): 4,549 to 9,502 s each on 32 vCPUs (AMD EPYC, Intel Xeon).", "a r²SCAN search for a saddle in VASP, from an elastic band, with the guest's force constants and a descent to its ends (136 atoms): 14,802 s on 32 vCPUs (AMD EPYC).", "PBEsol single points in VASP, with and without spin, 4 runs (135 to 136 atoms): 2,658 to 2,758 s each on 16 vCPUs (AMD EPYC).", "a search for single sites' forms with the learned potential PET-MAD-S 1.6, which only proposes structures, 2 runs (134 atoms): 844 to 1,508 s each on 4 vCPUs (AMD EPYC).", "a search for single sites' forms with the learned potential PET-OMat-S 1.0, which only proposes structures, 2 runs (134 atoms): 623 to 986 s each on 4 vCPUs (AMD EPYC).", "a r²SCAN relaxation in VASP, 3 runs (134 atoms): 2,494 to 3,855 s each on 32 vCPUs (AMD EPYC, Intel Xeon).", "a search for the guest's forms at a vacancy with the learned potential PET-MAD-S 1.6, which only proposes structures, 4 runs (135 atoms): 315 to 530 s each on 8 vCPUs (AMD EPYC, Intel Xeon).", "a search for the guest's forms at a vacancy with the learned potential PET-OMat-S 1.0, which only proposes structures, 2 runs (135 atoms): 214 to 228 s each on 8 vCPUs (AMD EPYC)."]}